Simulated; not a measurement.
{"formula": "Mn19Ge12", "space_group": "C2", "property": "magnetic ground state among collinear orders", "method": {"name": "r²SCAN", "program": "dft", "known_error": "On metals of V to Ni other than oxides and halides in our tests, it told rightly whether a magnet has a net moment or is an antiferromagnet in 82 of 96, made strong magnets' net moments 14% too large on average, and gave moments to 13 of 22 that have no magnetic order. Its competing phases and elements may have used any of our builds. Put on one zero, their energies agreed within 0.13 meV per atom in nine of ten, but about one magnetic run in fifty ended in another state."}, "notes": ["The moments are spins alone, and a site's is that within a sphere whose radius is about 0.4 of its atom's shortest bond.", "A label such as Mn1 counts that element's sites, in the structure's order.", "Moments that are too large can reverse the polarisation's sign, as they do in iron.", "In our tests r²SCAN made most magnetic metals' net moments too large, a few by over half. A weak moment can be several times too large, and even a large one may not be real.", "r²SCAN's large moments on Mn made several metals' volumes over 5% too large in our tests."], "caution": "Some of these results are doubtful; see the notes after them.", "structure": {"cell": {"a": 12.237, "b": 7.17, "c": 10.851, "beta": 90.5}, "sites": [["Mn", "2a", 0, 0, 0], ["Mn", "4c", -0.0007, 0.3285, 0.2618], ["Mn", "4c", 0.0063, 0.6874, 0.6272], ["Mn", "4c", 0.0025, 0.6606, 0.8769], ["Mn", "4c", 0.1561, 0.4913, 0.5002], ["Mn", "4c", 0.1684, 0.1411, 0.6239], ["Mn", "4c", 0.1668, 0.8317, 0.2521], ["Mn", "4c", 0.1734, 0.1606, 0.3761], ["Mn", "4c", 0.172, 0.158, 0.8755], ["Mn", "4c", 0.1752, 0.1743, 0.1242], ["Ge", "2a", 0, 0.3453, 0], ["Ge", "2b", 0, 0.2711, 0.5], ["Ge", "4c", 0.0111, 0.987, 0.7557], ["Ge", "4c", 0.1606, 0.8377, 0.4942], ["Ge", "4c", 0.1666, 0.5208, 0.7505], ["Ge", "4c", 0.1743, 0.8272, 0.0044], ["Ge", "4c", 0.1757, 0.4889, 0.2505]], "relaxed_in": "r²SCAN", "starting_structure": "a guess, made by putting other elements into another crystal's structure, and relaxing or resizing it with learned potentials"}, "values": {"magnetic_order": "ferrimagnetic", "kind_of_order_is_decided_in_this_method": true, "net_moment_μB_per_formula_unit": 51.41, "magnetisation_T": 1.26, "site_moments_μB": {"Mn1": 3.23, "Mn2": -3.25, "Mn3": 3.55, "Mn4": 3.71, "Mn5": 3.26, "Mn6": 3.53, "Mn7": 3.07, "Mn8": 3.5, "Mn9": 3.62, "Mn10": 3.67, "Ge1": -0.11, "Ge2": -0.07, "Ge3": -0.12, "Ge4": -0.16, "Ge5": -0.12, "Ge6": -0.17, "Ge7": -0.12}, "spin_polarisation_at_fermi_level_percent": -4, "list_of_orders": [{"order": "the ground state's order (spins opposed in none of the Mn6–Mn8 pairs at 2.69 Å, none of the Mn3–Mn5 pairs at 2.70 Å, all of the Mn2–Mn8 pairs at 2.74 Å and none of the Mn1–Mn9 pairs at 2.75 Å)", "energy_meV_per_magnetic_atom": -12.3}, {"order": "parallel spins", "energy_meV_per_magnetic_atom": 0}, {"order": "spins opposed in none of the Mn6–Mn8 pairs at 2.69 Å, all of the Mn3–Mn5 pairs at 2.70 Å, none of the Mn2–Mn8 pairs at 2.74 Å and none of the Mn1–Mn9 pairs at 2.75 Å", "energy_meV_per_magnetic_atom": 5.9}]}, "ground_state": {"method": "r²SCAN", "program": "dft", "energy_above_hull_meV_per_atom": 68}, "notes_on_the_results": {"notes": ["By their coarse meshes of k-points, the list's energies can be several meV off.", "The polarisation is averaged over about 0.1 eV, and is negative since it favours the minority spin.", "Spins are parallel out to 2.72 Å, and opposed in all of the Mn2–Mn8 pairs at 2.74 Å and in none of the Mn10–Mn8 pairs at 2.74 Å.", "This is the lowest state found from 72 collinear starts. The list's distances and energies, per Mn, are from rougher runs with fewer k-points, on one structure close to the final one. With the two compared states relaxed and with the full k-points, this state lies 5.4 meV per Mn below parallel spins. The list leaves out further states, from +8.8 up."]}}